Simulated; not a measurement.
{"formula": "Cs2Cu3ZnF12", "space_group": "R-3m", "property": "magnetic ground state among collinear orders", "method": {"name": "r²SCAN", "program": "dft", "known_error": "On oxides and halides that come out as metals without a U in our tests, it told rightly whether a magnet has a net moment or is an antiferromagnet in 25 of 44, and gave moments to 32 of 38 that have no magnetic order. Its competing phases and elements may have used any of our builds. Put on one zero, their energies agreed within 0.13 meV per atom in nine of ten, but about one magnetic run in fifty ended in another state."}, "notes": ["The moments are spins alone, and a site's is that within a sphere whose radius is about 0.4 of its atom's shortest bond.", "A label such as F2 counts that element's sites, in the structure's order.", "The polarisation is averaged over about 0.1 eV.", "Without a U, r²SCAN can turn an insulating oxide or halide with moments into a metal.", "r²SCAN can give a metal moments that are too large, or that the real one lacks, and can choose the wrong order."], "caution": "Some of these results are doubtful; see the notes after them.", "values": {"magnetic_order": "ferrimagnetic", "kind_of_order_is_decided_in_this_method": false, "net_moment_μB_per_formula_unit": 1.55, "magnetisation_T": 0.067, "site_moments_μB": {"Cu": [1.05, -1.05], "F2": [0.09, -0.09], "F1": [0.14, 0.0]}, "spin_polarisation_at_fermi_level_percent": 51, "list_of_orders": [{"order": "the ground state's order (spins opposed in 2/3 of the Cu–Cu pairs at 3.63 Å, 2/3 at 6.22 Å and 2/3 at 6.29 Å)", "energy_meV_per_magnetic_atom": -13.2}, {"order": "spins opposed in 2/3 of the Cu–Cu pairs at 3.63 Å, 1/3 at 6.22 Å and 2/3 at 6.29 Å", "energy_meV_per_magnetic_atom": -13.2}, {"order": "spins opposed in 2/3 of the Cu–Cu pairs at 3.63 Å, 2/3 at 6.22 Å and 1/3 at 6.29 Å", "energy_meV_per_magnetic_atom": -8.4}, {"order": "spins opposed in 2/3 of the Cu–Cu pairs at 3.63 Å, 1/3 at 6.22 Å and 1/3 at 6.29 Å", "energy_meV_per_magnetic_atom": -7.3}, {"order": "parallel spins", "energy_meV_per_magnetic_atom": 0}]}, "structure": {"cell": {"a": 7.265, "c": 17.558}, "sites": [["Cs", "6c", 0, 0, 0.3762], ["Cu", "9d", 0.5, 0, 0.5], ["Zn", "3a", 0, 0, 0], ["F", "18h", 0.1279, 0.8721, 0.1861], ["F", "18h", 0.1343, 0.8657, 0.938]], "relaxed_in": "r²SCAN", "starting_structure": "a guess, made by putting other elements into another crystal's structure, and relaxing or resizing it with learned potentials"}, "ground_state": {"method": "r²SCAN", "program": "dft", "energy_above_hull_meV_per_atom": 0}, "notes_on_the_results": {"notes": ["By their coarse meshes of k-points, the list's energies can be several meV off.", "The crystal's relaxation began in space group R-3 with 18 atoms in the primitive cell, and ended within 0.03 Å of the higher symmetry of space group R-3m.", "The magnetic order is undecided, since the lowest states are too close to rank with confidence. One of them has opposed spins and no net moment, and the values are for another. Spins are opposed in 2/3 of the Cu–Cu pairs at 3.63 Å. The pairs that F bridges at over 140° are Cu–F–Cu at 3.63 Å (140°), 2/3 opposed.", "This is the lowest state found from 13 collinear starts. The list's distances and energies, per Cu, are from rougher runs with fewer k-points, on the structure relaxed from parallel spins. With the two compared states relaxed and with the full k-points, this state lies 22 meV per Cu below parallel spins. The list leaves out further states, from −4.5 up.", "In its magnetic order, a distortion strains the crystal by up to 1.0% and shifts atoms by up to 0.02 Å, which is averaged out in the structure that is given. Before that averaging, 2/3 of Cu has 6 F (2 at 1.89, 2 at 1.91 and 2 at 1.95 Å) and 1/3 has 6 F (2 at 1.87 and 4 at 1.94 Å).", "The ground state's Fermi level lies about 0.4 eV above a gap of about 0.4 eV, with 1 electron between them for every 18 atoms. It isn't a half-metal: the majority spin has a gap of 0.75 eV, but the Fermi level lies 0.07 eV above it."]}}